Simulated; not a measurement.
{"formula": "Zr2V2Rh", "space_group": "I4/mmm", "property": "Bader charges", "method": {"name": "r²SCAN, with Bader's analysis of the density", "program": "our DFT code", "known_error": "In our tests on over 100 crystals, our DFT code's and VASP's mean charges of an element differed by 0.01 e in the median, and by about 0.3 e at most, in perchlorates, where our DFT code's match a calculation with all the electrons."}, "notes": ["A Bader charge is not an oxidation state: in a salt it's usually smaller, and in an alloy it also counts how the atoms share the space.", "Our own script averages the atoms' charges, and gives any maximum of the density on a bond between two like atoms of a non-metal or metalloid to those atoms.", "Electrons between the atoms, as in an electride, count as an atom's unless the density has a maximum there.", "The remaining notes are on the crystal's structure and ground state.", "r²SCAN can give a metal moments that are too large, or that the real one lacks, and can choose the wrong order."], "caution": "The crystal's structure or ground state is in some doubt; see the notes after the results.", "values": {"mean_charges_e": {"Zr": 1.13, "V": -0.27, "Rh": -1.72}, "mean_basin_volumes_Å3": {"Zr": 15.3, "V": 16.6, "Rh": 22.6}}, "structure": {"cell": {"a": 3.267, "c": 16.192}, "sites": [["Zr", "4e", 0, 0, 0.3987], ["V", "4e", 0, 0, 0.2081], ["Rh", "2a", 0, 0, 0]], "relaxed_in": "r²SCAN", "starting_structure": "a guess, made by putting other elements into a known structure and scaling its cell"}, "ground_state": {"method": "r²SCAN", "program": "our DFT code", "energy_above_hull_meV_per_atom": 53, "magnetic_order": "antiferromagnetic"}, "notes_on_the_results": {"notes": ["The remaining notes are on the crystal's structure and ground state.", "In its magnetic order, a distortion strains the crystal by up to 1.3%, which is averaged out in the structure that is given."]}, "run_times": {"this_property": ["Our DFT code, r²SCAN single point with Bader charges (10 atoms, 512 k-points, spin-polarised): 2.8 min on 16 vCPUs (AMD EPYC)."]}}